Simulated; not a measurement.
{"reaction": "SiCl4 + CH3OH → SiCl3OCH3 + HCl", "what": "Protolysis in the gas: the CH3O of CH3OH takes the place of Cl on Si, and that leaves with its H.", "about": "One reaction of two uncharged molecules in the gas. The first is a precursor for atomic layer or chemical vapour deposition, a fragment of one or the product of its earlier exchanges, and the other a co-reactant, etchant, by-product or radical that it may meet. Such reactions run where doses overlap, and are only analogues of those on a surface. The reaction was listed by rule, so the same pair may react faster in another way, and its molecules may never have been made. Each is taken as a monomer, though some, such as BH3 and many of Al's, dimerise. Formulas show which atoms are joined, and no multiple bonds.", "method": {"program": "PySCF 2.15.1, in Gaussian basis sets with density fitting. Elements beyond Kr have scalar-relativistic core potentials, and lighter ones no relativity.", "search": "The learned potential OrbMol-v2 searched each molecule's shapes, conformers and spins. It sought the path from random guesses with the bonds half made, and by drawing the free molecules together, and followed each saddle down on both sides. Isomers of one complex are taken to interconvert freely.", "structures": "The lowest few forms of each molecule and the lowest path's saddles were relaxed in ωB97X-D3(BJ), in def2-TZVP with def2-SVP on C and H. So were that path's intermediates, and the reactants' complex and the deepest one where the potential binds them by over 34 kJ/mol, in one whole spin. That functional also gave the harmonic vibrations (by finite differences), the dipoles, the Mayer bond orders and the Hirshfeld charges, whose free atoms are spherical, spin-restricted Hartree–Fock ones.", "energies": "Single points on those structures in def2-TZVPD, with no counterpoise correction. ωB97M-V is the main method, and each molecule has the spin that is lowest in it. Open shells are unrestricted, and so is a singlet saddle, pair's complex or molecule with a partly filled d shell, where ωB97X-D3(BJ) finds that lower. Those states were tested for stability only in that functional, from which the others start. The d⁰ molecules of Cr, Ru and Os were tested too, unless a doubt says otherwise, but are taken as open shells only where all four functionals prefer that by 8 kJ/mol or more, since exact exchange favours it. Other singlet molecules are restricted and untested. r²SCAN has no exact exchange, and usually puts barriers too low. Spin–orbit coupling is left out, but for the levels of free O, OH and halogen atoms, which are from separate first-order PBE0 runs in our DFT code.", "CCSD(T)": "On restricted Hartree–Fock orbitals with a frozen core, in def2-TZVPP, plus MP2's change on going to def2-QZVPP. It isn't extrapolated to a complete basis. Transition metals' outer s and p shells, and the d shells of Ga to Br and In to I, are correlated in these valence bases with no counterpoise correction, which overbinds their saddles and complexes (by up to 26 kJ/mol, or 39%, in a few tests in MP2).", "thermal_terms": "Ideal gases at 1 bar, of rigid rotors with unscaled harmonic vibrations, each in one conformer. The entropy of modes under about 100 cm⁻¹ is damped by Grimme's formula. All the methods share these terms.", "rates": "Transition-state theory from the free reactants over each saddle, with Eckart's tunnelling. That is in series with their meeting, as hard spheres 5 Å across, and with the products' parting, by detailed balance with such a meeting (or for a single product, with its falling apart at kT/h). They're forward rates, in the limit of high pressure, with any complex in a steady state. An error of 10 kJ/mol changes one eightfold at 300 °C. The shared entropies' error can be tenfold too, and isn't in the spread."}, "known_errors": ["Against measurements on small molecules, ωB97M-V missed three of our five marks. Its reaction enthalpies are off by 7 kJ/mol on average (8%) in 27 cases with no transition metal, which passed, and by 20 (24%) in 14 with one, which missed. Its 16 rates of abstraction are off threefold on average, which passed. Its 12 other rates are off twentyfold, and their changes between like cases by 106%, which missed. The worst are its only two of transition metals: Ti(NMe2)4 with NH3 is ten million times too slow, for no known reason, and Fe(CO)4 with H2, which changes spin, 20,000 times too fast. Its 20 activation energies are off by 7 kJ/mol (42%), which missed. In that order CCSD(T), which lacks that Ti case, is off by 6%, 16%, elevenfold, eightfold and 21%. Four more cases have no calculated rate. Nearly all the rates are of silanes and germanes, and none is of Mo, W, Ru, Rh or Ir, nor of an exchange between centres, a silylation, an addition to an oxo or a transfer of O.", "In 47 random cases with a rate, most of them small, a separate search from other random starts gave one over ten times higher in 1 (2%), by 300,000 times, and over ten times lower in 2.", "DFT refines only the potential's lowest saddle for a stage, unless that fails. "], "molecules": {"SiCl4": {"spin": "singlet", "reacting_bonds": ["Si–Cl 2.02 Å, order 1.25"], "charges_e": ["Si +0.34"], "dipole_D": 0.01, "symmetry_number": 12}, "CH3OH": {"spin": "singlet", "reacting_bonds": ["H–O 0.96 Å, order 0.98"], "dipole_D": 1.78, "symmetry_number": 1}, "SiCl3OCH3": {"spin": "singlet", "reacting_bonds": ["Si–O 1.61 Å, order 1.29"], "charges_e": ["Si +0.40"], "dipole_D": 2.01, "symmetry_number": 1}, "HCl": {"spin": "singlet", "reacting_bonds": ["H–Cl 1.28 Å, order 0.99"], "dipole_D": 1.26, "symmetry_number": 1}}, "reaction_enthalpy_at_298_K_kJ_mol": {"ωB97M-V": -30.8, "PW6B95-D3(BJ)": -27.7, "PBE0-D3(BJ)": -23.9, "r²SCAN-D4": -29.9, "CCSD(T)": -33.7, "range": "9.8 kJ/mol, 34% of their mean size", "signs": "agree"}, "of_which_zero_point_kJ_mol": -8.6, "reaction_entropy_at_298_K_J_mol_K": 0.6, "ωB97M-V_reaction_free_energy_at_1_bar_kJ_mol": {"100 °C": -30.6, "200 °C": -30.2, "300 °C": -29.9, "400 °C": -29.5}, "paths": [{"whole_spin": "singlet", "tries": 192, "path": "The lowest found. A lower one may exist.", "stages": [{"saddle_between": "the reactants' complex and the products' complex, by descents in DFT", "imaginary_mode_cm-1": "291i", "enthalpy_over_the_free_reactants_at_298_K_kJ_mol": {"ωB97M-V": 64.7, "PW6B95-D3(BJ)": 66.8, "PBE0-D3(BJ)": 62.1, "r²SCAN-D4": 57.7, "CCSD(T)": 71.2, "range": "13.5 kJ/mol, 21% of their mean size", "signs": "agree"}, "of_which_zero_point_kJ_mol": -1.7, "entropy_at_298_K_J_mol_K": -152.5, "parting": ["Si–Cl 2.57 Å, order 0.53", "H–O 1.09 Å, order 0.59"], "forming": ["Si–O 1.75 Å, order 0.87", "H–Cl 1.68 Å, order 0.40"], "charge_on_the_first_reactants_atoms_e": -0.24, "structure_Å": "Cl 0.00 0.00 0.00; Si 1.45 0.00 -1.40; Cl 2.10 -1.75 -2.18; Cl 3.12 -0.38 0.52; Cl 0.39 0.76 -3.02; C 3.29 1.86 -2.55; H 3.65 1.06 -3.20; H 2.57 2.50 -3.08; H 4.13 2.46 -2.17; O 2.63 1.30 -1.39; H 3.22 0.90 -0.57"}]}], "rates": {"°C": [100, 200, 300, 400], "log10_rate_constant_cm3_per_molecule_and_s": {"ωB97M-V": [-23.5, -21.5, -20.1, -19.2], "PW6B95-D3(BJ)": [-23.8, -21.7, -20.3, -19.3], "PBE0-D3(BJ)": [-23.1, -21.2, -19.9, -19.0], "r²SCAN-D4": [-22.5, -20.7, -19.5, -18.6], "CCSD(T)": [-24.4, -22.2, -20.7, -19.7], "range": [1.9, 1.5, 1.2, 1.1]}, "ωB97M-V_log10_chance_per_collision": [-14.1, -12.1, -10.8, -9.9], "ωB97M-V_limited_at_300_°C_by": "a saddle", "ωB97M-V_tunnelling_factor_at_the_highest_saddle": [1.1, 1.0, 1.0, 1.0]}, "run_times": ["search over shapes, conformers and spins, with the learned potential OrbMol-v2, 4 runs (2 to 9 atoms): 10 to 16 s each on 4 vCPUs (AMD EPYC, Intel Xeon).", "ωB97X-D3(BJ) relaxations and vibrations, and single points in four functionals, in PySCF, 2 runs (5 to 9 atoms): 105 to 214 s each on 8 vCPUs (AMD EPYC).", "ωB97X-D3(BJ) relaxations and vibrations, and single points in four functionals, in PySCF, 2 runs (2 to 6 atoms): 8 to 31 s each on 4 vCPUs (AMD EPYC).", "search for a reaction's path, with the learned potential OrbMol-v2, 2 runs (11 atoms): 257 to 338 s each on 16 vCPUs (AMD EPYC).", "ωB97X-D3(BJ) saddle search and vibrations, and single points in four functionals, in PySCF (11 atoms): 1,057 s on 8 vCPUs (AMD EPYC).", "CCSD(T) in a triple-zeta basis, and MP2 in that and a quadruple-zeta one, in PySCF (11 atoms): 1,493 s on 16 vCPUs (AMD EPYC).", "CCSD(T) in a triple-zeta basis, and MP2 in that and a quadruple-zeta one, in PySCF, 2 runs (5 to 9 atoms): 164 to 734 s each on 8 vCPUs (AMD EPYC, Intel Xeon).", "CCSD(T) in a triple-zeta basis, and MP2 in that and a quadruple-zeta one, in PySCF, 2 runs (2 to 6 atoms): 4 to 21 s each on 4 vCPUs (AMD EPYC)."]}